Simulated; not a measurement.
{"reaction": "CrO2Cl2 + HI → CrO(OH)Cl2I", "what": "Addition in the gas: the H–I bond of HI adds across Cr=O, with I going to Cr.", "about": "One reaction of two uncharged molecules in the gas. The first is a precursor for atomic layer or chemical vapour deposition, a fragment of one or the product of its earlier exchanges, and the other a co-reactant, etchant, by-product or radical that it may meet. Such reactions run where doses overlap, and are only analogues of those on a surface. The reaction was listed by rule, so the same pair may react faster in another way, and its molecules may never have been made. Each is taken as a monomer, though some, such as BH3 and many of Al's, dimerise. Formulas show which atoms are joined, and no multiple bonds.", "method": {"program": "PySCF 2.15.1, in Gaussian basis sets with density fitting. Elements beyond Kr have scalar-relativistic core potentials, and lighter ones no relativity.", "search": "The learned potential OrbMol-v2 searched each molecule's shapes, conformers and spins. It sought the path from random guesses with the bonds half made, and by drawing the free molecules together, and followed each saddle down on both sides. Isomers of one complex are taken to interconvert freely.", "structures": "The lowest few forms of each molecule and the lowest path's saddles were relaxed in ωB97X-D3(BJ), in def2-TZVP with def2-SVP on C and H. So were that path's intermediates, and the reactants' complex and the deepest one where the potential binds them by over 34 kJ/mol, in one whole spin. That functional also gave the harmonic vibrations (by finite differences), the dipoles, the Mayer bond orders and the Hirshfeld charges, whose free atoms are spherical, spin-restricted Hartree–Fock ones.", "energies": "Single points on those structures in def2-TZVPD, with no counterpoise correction. ωB97M-V is the main method, and each molecule has the spin that is lowest in it. Open shells are unrestricted, and so is a singlet saddle, pair's complex or molecule with a partly filled d shell, where ωB97X-D3(BJ) finds that lower. Those states were tested for stability only in that functional, from which the others start. The d⁰ molecules of Cr, Ru and Os were tested too, unless a doubt says otherwise, but are taken as open shells only where all four functionals prefer that by 8 kJ/mol or more, since exact exchange favours it. Other singlet molecules are restricted and untested. r²SCAN has no exact exchange, and usually puts barriers too low. Spin–orbit coupling is left out, but for the levels of free O, OH and halogen atoms, which are from separate first-order PBE0 runs in our DFT code.", "CCSD(T)": "On restricted Hartree–Fock orbitals with a frozen core, in def2-TZVPP, plus MP2's change on going to def2-QZVPP. It isn't extrapolated to a complete basis. Transition metals' outer s and p shells, and the d shells of Ga to Br and In to I, are correlated in these valence bases with no counterpoise correction, which overbinds their saddles and complexes (by up to 26 kJ/mol, or 39%, in a few tests in MP2).", "thermal_terms": "Ideal gases at 1 bar, of rigid rotors with unscaled harmonic vibrations, each in one conformer. The entropy of modes under about 100 cm⁻¹ is damped by Grimme's formula. All the methods share these terms."}, "known_errors": ["Against measurements on small molecules, ωB97M-V missed three of our five marks. Its reaction enthalpies are off by 7 kJ/mol on average (8%) in 27 cases with no transition metal, which passed, and by 20 (24%) in 14 with one, which missed. Its 16 rates of abstraction are off threefold on average, which passed. Its 12 other rates are off twentyfold, and their changes between like cases by 106%, which missed. The worst are its only two of transition metals: Ti(NMe2)4 with NH3 is ten million times too slow, for no known reason, and Fe(CO)4 with H2, which changes spin, 20,000 times too fast. Its 20 activation energies are off by 7 kJ/mol (42%), which missed. In that order CCSD(T), which lacks that Ti case, is off by 6%, 16%, elevenfold, eightfold and 21%. Four more cases have no calculated rate. Nearly all the rates are of silanes and germanes, and none is of Mo, W, Ru, Rh or Ir, nor of an exchange between centres, a silylation, an addition to an oxo or a transfer of O.", "In 47 random cases with a rate, most of them small, a separate search from other random starts gave one over ten times higher in 1 (2%), by 300,000 times, and over ten times lower in 2.", "DFT refines only the potential's lowest saddle for a stage, unless that fails. "], "molecules": {"CrO2Cl2": {"spin": "singlet", "charges_e": ["Cr +0.70"], "dipole_D": 0.34, "symmetry_number": 2}, "HI": {"spin": "singlet", "reacting_bonds": ["H–I 1.61 Å, order 0.99"], "dipole_D": 0.51, "symmetry_number": 1}, "CrO(OH)Cl2I": {"search": "This form is from a further search, which left its closed shell free to open. It's 104 kJ/mol under the first search's in ωB97M-V, from which the path was sought.", "spin": "triplet", "other_spins_over_it_kJ_mol": {"singlet, as one determinant that mixes spins (⟨S²⟩ is 1.05 in ωB97M-V), so the pure spin's gap can be twice this": {"ωB97M-V": 1.9, "PW6B95-D3(BJ)": 1.4, "PBE0-D3(BJ)": 1.3, "r²SCAN-D4": 0.6}}, "reacting_bonds": ["Cr–I 2.61 Å, order 0.76", "H–O 0.97 Å, order 0.92"], "charges_e": ["Cr +0.58"], "dipole_D": 1.85, "symmetry_number": 1}}, "the_parted_bond_in_the_product": "H–I 4.61 Å, order 0.00", "reaction_enthalpy_at_298_K_kJ_mol": {"ωB97M-V": -47.7, "PW6B95-D3(BJ)": -52.4, "PBE0-D3(BJ)": -50.5, "r²SCAN-D4": -2.5, "CCSD(T)": -0.4, "range": "52.0 kJ/mol, 169% of their mean size", "signs": "too near zero to tell"}, "of_which_zero_point_kJ_mol": 13.7, "reaction_entropy_at_298_K_J_mol_K": -121.0, "ωB97M-V_reaction_free_energy_at_1_bar_kJ_mol": {"100 °C": -2.2, "200 °C": 10.2, "300 °C": 22.6, "400 °C": 34.8}, "paths": [{"whole_spin": "singlet", "tries": 192, "path": "The lowest found, which DFT didn't confirm whole, so it has no rate. A lower one may exist.", "stages": [{"no_saddle_in_DFT": "The potential has one between the reactants' complex and the product. DFT converged one from it, but its descents didn't reach those minima.", "electronic_energy_of_the_potentials_saddle_over_the_free_reactants_kJ_mol": {"ωB97M-V": -3.9, "PW6B95-D3(BJ)": 4.7, "PBE0-D3(BJ)": 4.9, "r²SCAN-D4": 32.3, "range": "36.2 kJ/mol, 316% of their mean size", "signs": "differ"}}]}], "doubts": ["Some of these results are doubtful; see the notes after them."], "notes_on_the_results": {"doubts": ["CrO(OH)Cl2I is taken as an open shell, in which its ligands have given the metal an electron. Exact exchange favours that. "]}, "run_times": ["search over shapes, conformers and spins, with the learned potential OrbMol-v2, 3 runs (2 to 7 atoms): 7 to 22 s each on 4 vCPUs (AMD EPYC, Intel Xeon).", "ωB97X-D3(BJ) relaxations and vibrations, and single points in four functionals, in PySCF, 5 runs (5 to 7 atoms): 191 to 7,349 s each on 8 vCPUs (AMD EPYC, Intel Xeon).", "ωB97X-D3(BJ) relaxations and vibrations, and single points in four functionals, in PySCF (2 atoms): 11 s on 4 vCPUs (AMD EPYC).", "search for a reaction's path, with the learned potential OrbMol-v2, 2 runs (7 atoms): 109 to 187 s each on 16 vCPUs (Intel Xeon).", "ωB97X-D3(BJ) saddle search and vibrations, and single points in four functionals, in PySCF (7 atoms): 10,183 s on 8 vCPUs (AMD EPYC).", "CCSD(T) in a triple-zeta basis, and MP2 in that and a quadruple-zeta one, in PySCF (5 atoms): 278 s on 8 vCPUs (AMD EPYC).", "CCSD(T) in a triple-zeta basis, and MP2 in that and a quadruple-zeta one, in PySCF (2 atoms): 5 s on 4 vCPUs (AMD EPYC).", "CCSD(T) in a triple-zeta basis, and MP2 in that and a quadruple-zeta one, in PySCF (7 atoms): 9,609 s on 16 vCPUs (Intel Xeon)."]}